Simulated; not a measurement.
{"material": "P2₁/c La₂SiO₅(010) on P6₃22 BaAl₂O₄(0001)", "family": "junctions of semiconductors and insulators", "design": {"substrate": "BaAl2O4", "film": "La2SiO5", "fit": 1}, "method": "One abrupt interface between two stoichiometric slabs in vacuum, at 0 K, with the film strained to the substrate. Indices are on the axes of each space group's standard setting. Each crystal was relaxed beforehand in r²SCAN+rVV10 in VASP. The learned potential PET-MAD ranked its faces and endings, and with D3 chose the arrangement, and but for magnetic metals and some other magnets set the film's thinning and inner displacements and each slab's far face, which DFT holds as they are. r²SCAN+rVV10 in our DFT code (PAW, 480 eV, dipole correction) relaxed up to 6 Å on each side of the interface, and the same atoms of each slab alone, for up to three pairs of endings. The values are those of the pair with the highest work of separation less the cost of its two cuts, which is the potential's less what the bare slabs gain in DFT. Band edges are those of the unstrained bulk crystals in HSE06, plus any spin–orbit shift from r²SCAN in VASP, lined up by the atoms' potentials in each slab's middle, and followed to the interface along any field there.", "check_against_measurements": {"summary": "The valence offsets were compared with published measurements on 103 pairs, whatever face was measured, and the conduction offsets on 40, many of them derived from measured gaps. They were 0.91 and 0.93 eV off (root mean square). Half of the valence offsets were within 0.38 eV, but 19 missed by over 1 eV, and the worst by 3.9 eV. Sorted afterwards, those with a face that is said to be made neutral by a partly filled plane, or with a warning of a field, did no better than predicting no change, and those with a gap of over 6 eV were about 1.2 eV off. The work and the dipole are unchecked. About a fifth of the library was added after this comparison: most of its magnets, ordered alloys and semimetals, every crystal of over 24 atoms, and those with Pr, Nd or a noble gas.", "properties": {"valence offset": {"bar": "missed, with a mean error in a change of 0.92 eV, against a bar of 0.35 and 1.76 for predicting no change", "least_change_taken_as_resolved": "0.95 eV"}, "conduction offset": {"bar": "missed, with a mean error in a change of 0.70 eV, against a bar of 0.35 and 1.42 for predicting no change", "least_change_taken_as_resolved": "0.95 eV"}}}, "warnings": ["Only those faces of La₂SiO₅ that have small cells were tried, so it may have one of lower energy.", "Nothing tests how far the two crystals would react in time, or whether this interface could be grown. Other faces, endings or oxygen contents can give very different values."], "caution": "Some of these results are doubtful; see the notes after them.", "substrate": {"formula": "BaAl2O4", "space_group": "P6_322", "lattice_lengths_A": [5.183, 5.183, 8.867], "face": "(0001)", "cells_in_the_ending": 1, "outer_planes_before_relaxing": "Al, O₃ at 0.5 Å, Al at 1.0 Å, BaO at 2.7 Å", "on_the_relaxed_bare_face": "each element's outermost atom lies at a depth of 0.0 Å for Al, 0.2 Å for O and 2.4 Å for Ba", "hse06_gap_eV": 5.63, "r2scan_rvv10_gap_without_spin_orbit_coupling_eV": 4.43, "spin_orbit_coupling_included": true, "bare_ionisation_energy_eV": 7.17, "bare_electron_affinity_eV": 1.54}, "film": {"formula": "La2SiO5", "space_group": "P2_1/c", "lattice_lengths_A": [9.279, 7.502, 7.012], "face": "(010)", "cells_in_the_ending": 1, "outer_planes_before_relaxing": "O, La₂O₂ at 0.8 Å, SiO at 1.3 Å, O at 1.6 Å", "on_the_relaxed_bare_face": "each element's outermost atom lies at a depth of 0.0 Å for O, 0.9 Å for La and 1.2 Å for Si", "note": "The lattice lengths are the unstrained crystal's, and the bare levels the strained film's.", "hse06_gap_eV": 6.24, "r2scan_rvv10_gap_without_spin_orbit_coupling_eV": 5.07, "spin_orbit_coupling_included": true, "bare_ionisation_energy_eV": 6.65, "bare_electron_affinity_eV": 0.4}, "fit": "2 cells of La₂SiO₅(010) on 5 of BaAl₂O₄(0001), with [100] along [1-100], in 116.3 Å² and 335 atoms; the film is strained by −2.2% and −3.6% in the plane and +4.7% along its normal", "values": {"valence_offset_eV": 0.1, "conduction_offset_eV": 0.7, "work_of_separation_J_per_m2": 1.81, "shortest_distance_across_A": 1.75, "interface_dipole_eV": -0.43, "alignment": "between types I and II, as the two valence edges are nearly level"}, "standard_errors": {}, "definitions": {"valence_offset_eV": "The film's valence edge less the substrate's.", "conduction_offset_eV": "The film's conduction edge less the substrate's.", "work_of_separation_J_per_m2": "The energy to part the interface into two relaxed slabs, with the film still strained.", "shortest_distance_across_A": "The shortest distance between an atom of the substrate and one of the film.", "interface_dipole_eV": "How far joining raises the film's levels against the substrate's, from where a common vacuum level puts them."}, "search": ["the learned potential PET-MAD, with D3's dispersion, relaxed 64 placings of 2 pairs of endings, and has a work of separation of 1.86 J/m² for this one", "BaAl₂O₄ ends, before relaxing and in one cell of its face, in Al, O₃ at 0.5 Å, Al at 1.0 Å, BaO at 2.7 Å", "La₂SiO₅ ends, before relaxing and in one cell of its face, in O, La₂O₂ at 0.8 Å, SiO at 1.3 Å, O at 1.6 Å"], "other_endings": ["in the same DFT with BaAl₂O₄ ending in BaO, Al at 1.7 Å, O₃ at 2.2 Å, Al at 2.7 Å, which ranks 0.77 J/m² behind: valence offset +0.04 eV, conduction offset +0.65 eV, dipole +0.65 eV and work of separation 1.03 J/m², with a bare ionisation energy of 6.04 eV for BaAl₂O₄ and La–O nearest across (its joined cell's furthest atom, of Ba, moved 1.22 Å; less sure, for a rearranged joined cell)"], "bonding": "shortest distance across 1.75 Å (O–Al, the film's atom first); contacts within 1.17 times their covalent radii and 0.7 Å of both atoms' shortest: O–Al 4.3 per nm² at 1.75–1.85 Å, La–O 8.6 per nm² at 2.39–2.89 Å", "structure": {"cell_A": [[0.0, 8.978, 0.0], [-12.959, -4.489, 0.0], [0.0, 0.0, 56.0]], "symbols": "Ba O Al O O O Al Ba O Al O O O Al Ba O Al O O O Al Ba O Al O O O Al Ba O Al O O O Al Ba O Al O O O Al Ba O Al O O O Al Ba O Al O O O Al Ba O Al O O O Al Ba O Al O O O Al Ba O Al O O O Al Ba O Al O O O Al Ba O Al O O O Al Ba O Al O O O Al Ba O Al O O O Al Ba O Al O O O Al Ba O Al O O O Al Ba O Al O O O Al Ba O Al O O O Al Ba O Al O O O Al Ba O Al O O O Al Ba O Al O O O Al Ba O Al O O O Al Ba O Al O O O Al Ba O Al O O O Al O La O O La Si O O O O Si La O O La O O La O O La Si O O O O Si La O O La O O La O O La Si O O O O Si La O O La O O La O O La Si O O O O Si La O O La O O La O O La Si O O O O Si La O O La O O La O O La Si O O O O Si La O O La O O La O O La Si O O O O Si La O O La O O La O O La Si O O O O Si La O O La O O La O O La Si O O O O Si La O O La O O La O O La Si O O O O Si La O O La O", "substrate_atoms": 175, "positions_from_the_learned_potential_A": [[-10.37, -0.0, 7.77], [-7.77, 1.5, 7.51], [-7.78, 1.5, 9.24], [-12.05, 2.91, 9.82], [-9.45, 1.58, 9.82], [-9.6, 4.5, 9.82], [-10.37, 2.99, 10.3], [-10.37, 0.0, 12.04], [-10.37, 2.99, 12.04], [-10.37, 2.99, 13.78], [-11.14, 4.49, 14.26], [-11.28, 1.58, 14.26], [-8.69, 2.91, 14.26], [-7.78, 1.5, 14.73], [-10.37, -0.0, 16.47], [-7.78, 1.5, 16.47], [-7.78, 1.5, 18.21], [-12.05, 2.91, 18.69], [-9.46, 1.58, 18.69], [-9.6, 4.49, 18.69], [-10.37, 2.99, 19.17], [-10.37, -0.0, 20.91], [-10.37, 2.99, 20.91], [-10.37, 2.99, 22.65], [-11.14, 4.49, 23.12], [-11.28, 1.58, 23.12], [-8.69, 2.91, 23.12], [-7.76, 1.52, 23.62], [-10.37, -0.04, 25.26], [-7.67, 1.76, 25.35], [-7.62, 1.4, 27.06], [-12.04, 2.79, 27.15], [-9.36, 1.4, 27.48], [-9.67, 4.23, 27.79], [-10.54, 2.69, 27.92], [-5.19, -0.0, 7.77], [-2.58, 1.5, 7.51], [-2.59, 1.5, 9.24], [-6.87, 2.91, 9.82], [-4.27, 1.58, 9.82], [-4.42, 4.5, 9.82], [-5.18, 2.99, 10.3], [-5.18, 0.0, 12.04], [-5.18, 2.99, 12.04], [-5.18, 2.99, 13.78], [-5.95, 4.49, 14.26], [-6.09, 1.58, 14.26], [-3.5, 2.91, 14.26], [-2.59, 1.5, 14.73], [-5.18, -0.0, 16.47], [-2.59, 1.5, 16.47], [-2.59, 1.5, 18.21], [-6.86, 2.91, 18.69], [-4.27, 1.58, 18.69], [-4.41, 4.49, 18.69], [-5.18, 2.99, 19.17], [-5.18, -0.0, 20.91], [-5.18, 2.99, 20.91], [-5.18, 2.99, 22.65], [-5.95, 4.49, 23.12], [-6.09, 1.58, 23.12], [-3.5, 2.91, 23.12], [-2.62, 1.51, 23.6], [-5.09, -0.04, 25.22], [-3.08, 1.82, 25.26], [-2.56, 1.33, 26.82], [-6.71, 2.56, 28.01], [-3.86, 1.58, 28.0], [-4.31, 4.29, 27.48], [-5.02, 2.93, 28.31], [-7.78, 4.49, 7.77], [-5.18, 5.98, 7.51], [-5.18, 5.99, 9.24], [-9.46, -1.58, 9.82], [-6.86, 6.07, 9.82], [-7.01, 0.01, 9.82], [-7.78, -1.5, 10.3], [-7.78, 4.49, 12.04], [-7.77, -1.5, 12.04], [-7.78, -1.5, 13.78], [-8.54, -0.0, 14.26], [-8.69, -2.91, 14.26], [-6.09, -1.58, 14.26], [-5.18, 5.99, 14.73], [-7.78, 4.49, 16.47], [-5.18, 5.99, 16.47], [-5.18, 5.99, 18.21], [-9.46, -1.58, 18.69], [-6.86, 6.07, 18.69], [-7.01, -0.0, 18.69], [-7.78, -1.5, 19.17], [-7.78, 4.49, 20.91], [-7.78, -1.5, 20.91], [-7.78, -1.5, 22.65], [-8.54, -0.0, 23.12], [-8.69, -2.91, 23.12], [-6.09, -1.58, 23.12], [-5.16, 5.99, 23.64], [-7.76, 4.44, 25.31], [-4.85, 6.1, 25.39], [-5.01, 5.85, 27.13], [-9.24, -1.71, 27.34], [-6.74, 5.9, 27.22], [-6.91, -0.18, 27.11], [-7.52, -1.65, 27.72], [-0.0, -0.0, 7.77], [-10.36, -2.99, 7.51], [-10.37, -2.99, 9.24], [-1.69, 2.91, 9.82], [-12.04, -2.91, 9.82], [-12.19, 0.01, 9.82], [-0.0, 2.99, 10.3], [-0.0, 0.0, 12.04], [-12.96, -1.5, 12.04], [-12.96, -1.5, 13.78], [-0.77, 4.49, 14.26], [-0.91, 1.58, 14.26], [-11.28, -1.58, 14.26], [-10.37, -2.99, 14.73], [0.0, 0.0, 16.47], [-10.37, -2.99, 16.47], [-10.37, -2.99, 18.21], [-1.68, 2.91, 18.69], [-12.05, -2.91, 18.69], [-12.19, -0.0, 18.69], [-12.96, -1.5, 19.17], [0.0, 0.0, 20.91], [-12.96, -1.5, 20.91], [-12.96, -1.5, 22.65], [-0.77, 4.49, 23.12], [-0.91, 1.58, 23.12], [-11.28, -1.58, 23.12], [-10.38, -3.01, 23.67], [-12.94, 4.44, 25.26], [-10.51, -3.15, 25.47], [-10.28, -3.15, 27.27], [-1.06, 2.16, 27.0], [-11.51, -2.65, 28.41], [-12.23, -0.11, 27.78], [-12.95, -1.7, 28.19], [-2.6, 4.49, 7.77], [-12.95, 1.5, 7.51], [-0.0, 5.99, 9.24], [-4.28, 7.4, 9.82], [-1.68, 6.07, 9.82], [-1.82, 0.01, 9.82], [-2.59, 7.48, 10.3], [-2.59, 4.49, 12.04], [-2.59, 7.48, 12.04], [-2.59, 7.48, 13.78], [-3.36, -0.0, 14.26], [-3.5, 6.07, 14.26], [-0.91, 7.4, 14.26], [-0.0, 5.99, 14.73], [-2.59, 4.49, 16.47], [-0.0, 5.99, 16.47], [-0.0, 5.99, 18.21], [-4.27, 7.4, 18.69], [-1.68, 6.07, 18.69], [-1.82, -0.0, 18.69], [-2.59, 7.48, 19.17], [-2.59, 4.49, 20.91], [-2.59, 7.48, 20.91], [-2.59, 7.48, 22.65], [-3.36, -0.0, 23.12], [-3.5, 6.07, 23.12], [-0.91, 7.4, 23.12], [-0.0, 5.96, 23.61], [-2.58, 4.44, 25.22], [-0.01, 5.64, 25.33], [-0.02, 5.81, 27.06], [-4.07, 6.91, 28.22], [-1.68, 5.98, 27.57], [-2.41, -0.39, 26.43], [-2.49, 7.53, 27.77], [-12.91, -2.27, 48.49], [-11.11, -3.46, 47.58], [-7.16, 2.47, 47.62], [-10.27, 3.39, 47.62], [-11.97, 1.87, 47.51], [-0.35, 3.17, 47.27], [-12.89, 4.06, 47.26], [-9.01, -2.69, 46.79], [-11.96, -1.42, 46.28], [-8.04, 0.53, 46.21], [-7.54, 6.1, 46.13], [-8.91, 2.83, 45.79], [-10.82, 1.28, 45.65], [-0.72, 6.81, 45.66], [-9.8, -0.9, 45.27], [-7.46, -1.93, 44.83], [-10.77, -3.1, 44.56], [-0.12, 2.45, 44.03], [-10.38, 3.41, 43.72], [-7.55, 2.38, 43.77], [-12.24, 1.77, 43.7], [-10.7, 4.93, 43.27], [-11.33, -0.54, 43.28], [-8.79, -0.39, 42.96], [-12.1, -3.86, 42.44], [-9.56, 5.26, 42.14], [-10.2, -0.24, 42.15], [-8.68, 2.98, 41.72], [-0.39, 6.82, 41.69], [-10.49, 1.3, 41.71], [-7.8, -2.21, 41.43], [-10.16, -1.19, 40.86], [-0.44, 2.18, 40.63], [-11.04, -3.33, 40.07], [-7.25, 2.43, 39.79], [-10.11, 3.45, 39.81], [-11.92, 1.85, 39.77], [-0.48, 3.13, 39.35], [-12.8, 4.14, 39.36], [-8.86, -2.74, 39.06], [-12.03, -1.52, 38.51], [-8.1, 0.58, 38.21], [-7.46, 6.07, 38.22], [-8.98, 2.86, 37.8], [-10.79, 1.26, 37.76], [-0.69, 6.78, 37.78], [-9.86, -0.93, 37.5], [-7.5, -1.95, 36.94], [-10.74, -3.07, 36.7], [-0.14, 2.44, 36.14], [-10.4, 3.42, 35.86], [-7.55, 2.38, 35.88], [-12.22, 1.74, 35.85], [-10.7, 4.95, 35.42], [-11.34, -0.54, 35.43], [-8.8, -0.4, 35.13], [-12.11, -3.82, 34.58], [-9.58, 5.19, 34.27], [-10.2, -0.27, 34.29], [-8.66, 2.89, 33.84], [-0.34, 6.79, 33.71], [-10.51, 1.24, 33.8], [-7.88, -2.23, 33.69], [-10.14, -1.35, 33.12], [-0.45, 1.93, 32.15], [-11.03, -3.38, 32.1], [-7.11, 2.48, 31.91], [-10.07, 3.41, 32.0], [-11.8, 1.79, 31.72], [-0.38, 3.22, 31.18], [-12.76, 4.02, 31.2], [-8.93, 5.85, 31.14], [-11.82, -0.77, 30.9], [-8.31, 0.81, 30.51], [-7.47, 6.18, 30.49], [-8.58, 3.22, 30.05], [-10.69, 2.06, 29.58], [-0.85, 6.39, 30.22], [-10.04, -0.35, 29.27], [-7.64, -1.59, 29.47], [-6.43, -0.02, 48.49], [-4.63, -1.21, 47.58], [-0.68, 4.71, 47.62], [-3.79, 5.63, 47.62], [-5.49, 4.12, 47.51], [-6.82, 0.92, 47.27], [-6.41, 6.3, 47.26], [-2.54, -0.45, 46.79], [-5.48, 0.83, 46.28], [-1.56, 2.77, 46.21], [-1.06, 8.35, 46.13], [-2.43, 5.07, 45.79], [-4.34, 3.52, 45.65], [-7.2, 4.56, 45.66], [-3.32, 1.34, 45.27], [-0.99, 0.31, 44.83], [-4.29, -0.85, 44.56], [-6.6, 0.21, 44.03], [-3.9, 5.65, 43.72], [-1.07, 4.62, 43.77], [-5.76, 4.01, 43.7], [-4.22, 7.18, 43.27], [-4.85, 1.71, 43.28], [-2.31, 1.86, 42.96], [-5.62, -1.62, 42.44], [-3.08, 7.5, 42.14], [-3.72, 2.01, 42.15], [-2.2, 5.22, 41.72], [-6.87, 4.58, 41.69], [-4.01, 3.55, 41.71], [-1.32, 0.04, 41.43], [-3.68, 1.05, 40.86], [-6.92, -0.07, 40.63], [-4.56, -1.09, 40.07], [-0.77, 4.67, 39.79], [-3.63, 5.7, 39.81], [-5.44, 4.1, 39.77], [-6.96, 0.89, 39.35], [-6.32, 6.38, 39.36], [-2.38, -0.5, 39.06], [-5.56, 0.72, 38.51], [-1.62, 2.82, 38.21], [-0.98, 8.32, 38.22], [-2.5, 5.11, 37.8], [-4.31, 3.51, 37.76], [-7.16, 4.54, 37.78], [-3.38, 1.31, 37.5], [-1.02, 0.3, 36.94], [-4.26, -0.82, 36.7], [-6.62, 0.19, 36.14], [-3.92, 5.66, 35.86], [-1.07, 4.63, 35.88], [-5.74, 3.99, 35.85], [-4.22, 7.2, 35.42], [-4.86, 1.7, 35.43], [-2.32, 1.85, 35.13], [-5.64, -1.63, 34.62], [-3.08, 7.55, 34.3], [-3.71, 2.04, 34.3], [-2.2, 5.26, 33.76], [-6.88, 4.57, 33.89], [-4.02, 3.58, 33.91], [-1.26, 0.01, 33.53], [-3.62, 1.15, 32.96], [-7.04, 0.03, 32.85], [-4.69, -1.07, 32.35], [-1.32, 4.35, 31.82], [-3.73, 5.77, 31.82], [-5.47, 4.22, 31.98], [-7.0, 0.88, 31.47], [-6.49, 6.52, 31.75], [-2.35, -0.68, 31.47], [-5.53, 0.59, 30.79], [-1.08, 2.91, 29.68], [-1.11, 7.94, 30.43], [-2.75, 5.08, 29.69], [-4.37, 3.28, 29.99], [-6.83, 4.79, 29.97], [-3.25, 1.29, 30.28], [-1.75, -0.4, 29.05]], "relaxed_positions_A": [[-10.37, -0.0, 7.77], [-7.77, 1.5, 7.51], [-7.78, 1.5, 9.24], [-12.05, 2.91, 9.82], [-9.45, 1.58, 9.82], [-9.6, 4.5, 9.82], [-10.37, 2.99, 10.3], [-10.37, 0.0, 12.04], [-10.37, 2.99, 12.04], [-10.37, 2.99, 13.78], [-11.14, 4.49, 14.26], [-11.28, 1.58, 14.26], [-8.69, 2.91, 14.26], [-7.78, 1.5, 14.73], [-10.37, 0.0, 16.47], [-7.78, 1.5, 16.47], [-7.78, 1.5, 18.21], [-12.05, 2.91, 18.69], [-9.46, 1.58, 18.69], [-9.6, 4.49, 18.69], [-10.37, 2.99, 19.17], [-10.37, 0.0, 20.91], [-10.37, 2.99, 20.91], [-10.37, 2.99, 22.65], [-11.14, 4.49, 23.12], [-11.28, 1.58, 23.12], [-8.69, 2.91, 23.12], [-7.76, 1.52, 23.62], [-10.38, -0.06, 25.28], [-7.68, 1.77, 25.36], [-7.62, 1.4, 27.07], [-12.04, 2.79, 27.14], [-9.35, 1.39, 27.49], [-9.68, 4.22, 27.79], [-10.54, 2.67, 27.93], [-5.19, -0.0, 7.77], [-2.58, 1.5, 7.51], [-2.59, 1.5, 9.24], [-6.87, 2.91, 9.82], [-4.27, 1.58, 9.82], [-4.42, 4.5, 9.82], [-5.18, 2.99, 10.3], [-5.18, 0.0, 12.04], [-5.18, 2.99, 12.04], [-5.18, 2.99, 13.78], [-5.95, 4.49, 14.26], [-6.09, 1.58, 14.26], [-3.5, 2.91, 14.26], [-2.59, 1.5, 14.73], [-5.18, 0.0, 16.47], [-2.59, 1.5, 16.47], [-2.59, 1.5, 18.21], [-6.86, 2.91, 18.69], [-4.27, 1.58, 18.69], [-4.41, 4.49, 18.69], [-5.18, 2.99, 19.17], [-5.18, 0.0, 20.91], [-5.18, 2.99, 20.91], [-5.18, 2.99, 22.65], [-5.95, 4.49, 23.12], [-6.09, 1.58, 23.12], [-3.5, 2.91, 23.12], [-2.63, 1.51, 23.6], [-5.09, -0.04, 25.23], [-3.08, 1.82, 25.27], [-2.55, 1.33, 26.83], [-6.69, 2.55, 28.0], [-3.85, 1.58, 28.01], [-4.3, 4.28, 27.47], [-5.01, 2.93, 28.32], [-7.78, 4.49, 7.77], [-5.18, 5.98, 7.51], [-5.18, 5.99, 9.24], [-9.46, -1.58, 9.82], [-6.86, 6.07, 9.82], [-7.01, 0.01, 9.82], [-7.78, -1.5, 10.3], [-7.78, 4.49, 12.04], [-7.77, -1.5, 12.04], [-7.78, -1.5, 13.78], [-8.54, 0.0, 14.26], [-8.69, -2.91, 14.26], [-6.09, -1.58, 14.26], [-5.18, 5.99, 14.73], [-7.78, 4.49, 16.47], [-5.18, 5.99, 16.47], [-5.18, 5.99, 18.21], [-9.46, -1.58, 18.69], [-6.86, 6.07, 18.69], [-7.01, 0.0, 18.69], [-7.78, -1.5, 19.17], [-7.78, 4.49, 20.91], [-7.78, -1.5, 20.91], [-7.78, -1.5, 22.65], [-8.54, 0.0, 23.12], [-8.69, -2.91, 23.12], [-6.09, -1.58, 23.12], [-5.15, 5.99, 23.65], [-7.76, 4.43, 25.33], [-4.84, 6.11, 25.38], [-5.0, 5.85, 27.13], [-9.24, -1.72, 27.36], [-6.73, 5.9, 27.21], [-6.92, -0.18, 27.08], [-7.51, -1.65, 27.72], [-0.0, -0.0, 7.77], [-10.36, -2.99, 7.51], [-10.37, -2.99, 9.24], [-1.69, 2.91, 9.82], [-12.04, -2.91, 9.82], [-12.19, 0.01, 9.82], [-0.0, 2.99, 10.3], [-0.0, 0.0, 12.04], [-12.96, -1.5, 12.04], [-12.96, -1.5, 13.78], [-0.77, 4.49, 14.26], [-0.91, 1.58, 14.26], [-11.28, -1.58, 14.26], [-10.37, -2.99, 14.73], [0.0, 0.0, 16.47], [-10.37, -2.99, 16.47], [-10.37, -2.99, 18.21], [-1.68, 2.91, 18.69], [-12.05, -2.91, 18.69], [-12.19, 0.0, 18.69], [-12.96, -1.5, 19.17], [0.0, 0.0, 20.91], [-12.96, -1.5, 20.91], [-12.96, -1.5, 22.65], [-0.77, 4.49, 23.12], [-0.91, 1.58, 23.12], [-11.28, -1.58, 23.12], [-10.38, -3.01, 23.68], [-12.93, 4.43, 25.26], [-10.51, -3.15, 25.48], [-10.29, -3.16, 27.28], [-1.05, 2.18, 26.98], [-11.52, -2.65, 28.42], [-12.22, -0.11, 27.77], [-12.95, -1.69, 28.19], [-2.6, 4.49, 7.77], [-12.95, 1.5, 7.51], [0.0, 5.99, 9.24], [-4.28, 7.4, 9.82], [-1.68, 6.07, 9.82], [-1.82, 0.01, 9.82], [-2.59, 7.48, 10.3], [-2.59, 4.49, 12.04], [-2.59, 7.48, 12.04], [-2.59, 7.48, 13.78], [-3.36, 0.0, 14.26], [-3.5, 6.07, 14.26], [-0.91, 7.4, 14.26], [0.0, 5.99, 14.73], [-2.59, 4.49, 16.47], [0.0, 5.99, 16.47], [0.0, 5.99, 18.21], [-4.27, 7.4, 18.69], [-1.68, 6.07, 18.69], [-1.82, 0.0, 18.69], [-2.59, 7.48, 19.17], [-2.59, 4.49, 20.91], [-2.59, 7.48, 20.91], [-2.59, 7.48, 22.65], [-3.36, 0.0, 23.12], [-3.5, 6.07, 23.12], [-0.91, 7.4, 23.12], [-0.0, 5.96, 23.61], [-2.58, 4.44, 25.22], [-0.01, 5.64, 25.33], [-0.01, 5.81, 27.06], [-4.06, 6.91, 28.22], [-1.68, 5.98, 27.56], [-2.39, -0.38, 26.43], [-2.48, 7.54, 27.76], [-12.91, -2.25, 48.51], [-11.12, -3.45, 47.59], [-7.16, 2.48, 47.64], [-10.27, 3.4, 47.64], [-11.98, 1.88, 47.52], [-0.35, 3.18, 47.29], [-12.89, 4.07, 47.28], [-9.02, -2.68, 46.8], [-11.97, -1.4, 46.29], [-8.04, 0.54, 46.23], [-7.55, 6.11, 46.14], [-8.92, 2.84, 45.81], [-10.83, 1.29, 45.67], [-0.72, 6.82, 45.67], [-9.8, -0.89, 45.28], [-7.47, -1.92, 44.84], [-10.77, -3.09, 44.58], [-0.12, 2.46, 44.05], [-10.38, 3.42, 43.73], [-7.55, 2.39, 43.78], [-12.24, 1.78, 43.71], [-10.71, 4.94, 43.29], [-11.33, -0.52, 43.29], [-8.79, -0.37, 42.98], [-12.11, -3.85, 42.46], [-9.57, 5.27, 42.15], [-10.2, -0.22, 42.16], [-8.68, 2.99, 41.74], [-0.39, 6.83, 41.7], [-10.5, 1.31, 41.72], [-7.81, -2.2, 41.44], [-10.16, -1.18, 40.88], [-0.44, 2.19, 40.65], [-11.05, -3.32, 40.09], [-7.26, 2.44, 39.8], [-10.11, 3.47, 39.82], [-11.92, 1.87, 39.79], [-0.48, 3.14, 39.36], [-12.8, 4.15, 39.38], [-8.87, -2.73, 39.07], [-12.04, -1.51, 38.53], [-8.1, 0.59, 38.22], [-7.47, 6.09, 38.24], [-8.98, 2.87, 37.81], [-10.79, 1.27, 37.77], [-0.69, 6.79, 37.8], [-9.86, -0.92, 37.51], [-7.5, -1.93, 36.95], [-10.74, -3.06, 36.72], [-0.14, 2.45, 36.16], [-10.41, 3.43, 35.87], [-7.55, 2.4, 35.9], [-12.22, 1.75, 35.86], [-10.71, 4.96, 35.43], [-11.34, -0.53, 35.45], [-8.8, -0.39, 35.14], [-12.12, -3.8, 34.59], [-9.59, 5.19, 34.27], [-10.2, -0.26, 34.3], [-8.68, 2.9, 33.87], [-0.35, 6.8, 33.73], [-10.51, 1.24, 33.8], [-7.89, -2.22, 33.72], [-10.14, -1.34, 33.13], [-0.47, 1.92, 32.11], [-11.04, -3.36, 32.12], [-7.12, 2.49, 31.92], [-10.07, 3.42, 31.99], [-11.81, 1.8, 31.73], [-0.39, 3.23, 31.17], [-12.76, 4.02, 31.21], [-8.98, 5.9, 31.05], [-11.82, -0.78, 30.91], [-8.31, 0.81, 30.52], [-7.49, 6.19, 30.48], [-8.61, 3.22, 30.06], [-10.7, 2.04, 29.58], [-0.85, 6.4, 30.22], [-10.02, -0.38, 29.29], [-7.59, -1.57, 29.46], [-6.43, -0.01, 48.51], [-4.64, -1.2, 47.59], [-0.68, 4.72, 47.64], [-3.79, 5.64, 47.64], [-5.5, 4.13, 47.52], [-6.83, 0.94, 47.29], [-6.41, 6.32, 47.28], [-2.54, -0.43, 46.8], [-5.49, 0.84, 46.29], [-1.56, 2.78, 46.23], [-1.07, 8.36, 46.14], [-2.44, 5.08, 45.81], [-4.35, 3.54, 45.67], [-7.2, 4.57, 45.67], [-3.32, 1.35, 45.28], [-0.99, 0.32, 44.84], [-4.29, -0.84, 44.58], [-6.6, 0.22, 44.05], [-3.9, 5.66, 43.73], [-1.07, 4.63, 43.78], [-5.76, 4.03, 43.71], [-4.23, 7.19, 43.29], [-4.86, 1.72, 43.29], [-2.31, 1.87, 42.98], [-5.63, -1.61, 42.46], [-3.09, 7.52, 42.15], [-3.72, 2.02, 42.16], [-2.2, 5.23, 41.74], [-6.87, 4.59, 41.7], [-4.02, 3.56, 41.72], [-1.33, 0.05, 41.44], [-3.68, 1.06, 40.88], [-6.92, -0.06, 40.65], [-4.57, -1.08, 40.09], [-0.78, 4.68, 39.8], [-3.63, 5.71, 39.82], [-5.44, 4.11, 39.79], [-6.96, 0.9, 39.36], [-6.33, 6.39, 39.38], [-2.39, -0.48, 39.07], [-5.56, 0.74, 38.53], [-1.62, 2.84, 38.22], [-0.99, 8.33, 38.24], [-2.5, 5.12, 37.81], [-4.31, 3.52, 37.77], [-7.17, 4.55, 37.8], [-3.38, 1.33, 37.51], [-1.03, 0.31, 36.95], [-4.26, -0.81, 36.72], [-6.62, 0.2, 36.16], [-3.93, 5.67, 35.87], [-1.07, 4.64, 35.9], [-5.74, 4.0, 35.86], [-4.23, 7.21, 35.43], [-4.86, 1.72, 35.45], [-2.32, 1.86, 35.14], [-5.64, -1.62, 34.63], [-3.09, 7.55, 34.3], [-3.71, 2.05, 34.31], [-2.21, 5.27, 33.79], [-6.9, 4.57, 33.91], [-4.02, 3.59, 33.9], [-1.27, 0.02, 33.55], [-3.62, 1.16, 32.97], [-7.03, 0.04, 32.86], [-4.71, -1.06, 32.37], [-1.31, 4.37, 31.84], [-3.75, 5.78, 31.8], [-5.5, 4.23, 31.99], [-7.0, 0.9, 31.48], [-6.53, 6.51, 31.77], [-2.36, -0.67, 31.47], [-5.52, 0.61, 30.8], [-1.09, 2.95, 29.67], [-1.12, 7.96, 30.44], [-2.76, 5.1, 29.71], [-4.37, 3.29, 30.0], [-6.86, 4.79, 29.97], [-3.23, 1.31, 30.31], [-1.74, -0.38, 29.05]], "largest_force_eV_per_A": 0.022}, "notes_on_the_results": {"warnings": ["The joined cell has rearranged, moving an atom of O in BaAl₂O₄ by 1.3 Å, and another search could end elsewhere."]}, "run_times": ["structure search with the learned potential PET-MAD and D3 (335 atoms): 1,416 s on 16 vCPUs (AMD EPYC).", "r²SCAN+rVV10 potentials and edges of a bulk crystal in our DFT code, 2 runs (14 to 32 atoms): 6 to 19 s each on 16 vCPUs (AMD EPYC, Intel Xeon).", "HSE06 band edges of a bulk crystal in our DFT code (14 atoms): 11 s on 16 vCPUs (AMD EPYC).", "HSE06 band edges of a bulk crystal in our DFT code (32 atoms): 12 s on 60 vCPUs (AMD EPYC).", "r²SCAN+rVV10 relaxation of a slab in our DFT code, 5 runs (160 to 335 atoms): 163 to 2,294 s each on 16 vCPUs (Intel Xeon).", "r²SCAN+rVV10 single point of a slab in our DFT code, 2 runs (335 atoms): 318 to 346 s each on 60 vCPUs (Intel Xeon).", "r²SCAN+rVV10 single point of a slab in our DFT code, 3 runs (160 to 175 atoms): 255 to 424 s each on 16 vCPUs (Intel Xeon)."]}